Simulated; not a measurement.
{"material": "Fm-3m BaTe(100) on P2₁/m Zn₃Mo₂O₉(10-2)", "family": "junctions of semiconductors and insulators", "design": {"substrate": "Zn3Mo2O9", "film": "BaTe", "fit": 1}, "method": "One abrupt interface between two stoichiometric slabs in vacuum, at 0 K, with the film strained to the substrate. Indices are on the axes of each space group's standard setting. Each crystal was relaxed beforehand in r²SCAN+rVV10 in VASP. The learned potential PET-MAD ranked its faces and endings, and with D3 chose the arrangement, and but for magnetic metals and some other magnets set the film's thinning and inner displacements and each slab's far face, which DFT holds as they are. r²SCAN+rVV10 in our DFT code (PAW, 480 eV, dipole correction) relaxed up to 6 Å on each side of the interface, and the same atoms of each slab alone, for up to three pairs of endings. The values are those of the pair with the highest work of separation less the cost of its two cuts, which is the potential's less what the bare slabs gain in DFT. Band edges are those of the unstrained bulk crystals in HSE06, plus any spin–orbit shift from r²SCAN in VASP, lined up by the atoms' potentials in each slab's middle, and followed to the interface along any field there.", "check_against_measurements": {"summary": "The valence offsets were compared with published measurements on 103 pairs, whatever face was measured, and the conduction offsets on 40, many of them derived from measured gaps. They were 0.91 and 0.93 eV off (root mean square). Half of the valence offsets were within 0.38 eV, but 19 missed by over 1 eV, and the worst by 3.9 eV. Sorted afterwards, those with a face that is said to be made neutral by a partly filled plane, or with a warning of a field, did no better than predicting no change, and those with a gap of over 6 eV were about 1.2 eV off. The work and the dipole are unchecked. About a fifth of the library was added after this comparison: most of its magnets, ordered alloys and semimetals, every crystal of over 24 atoms, and those with Pr, Nd or a noble gas.", "properties": {"valence offset": {"bar": "missed, with a mean error in a change of 0.92 eV, against a bar of 0.35 and 1.76 for predicting no change", "least_change_taken_as_resolved": "0.95 eV"}, "conduction offset": {"bar": "missed, with a mean error in a change of 0.70 eV, against a bar of 0.35 and 1.42 for predicting no change", "least_change_taken_as_resolved": "0.95 eV"}}}, "known_limit": "Our DFT code often warns that a k-mesh, which is shifted off Γ, lacks the crystal's symmetry. For 107 bulk crystals with that warning, the HSE06 gaps were within 0.1 eV of VASP's. Its effect on the slabs is untested.", "warnings": ["Only those faces of Zn₃Mo₂O₉ that have small cells were tried, so it may have one of lower energy.", "Nothing tests how far the two crystals would react in time, or whether this interface could be grown. Other faces, endings or oxygen contents can give very different values."], "caution": "Some of these results are doubtful; see the notes after them.", "substrate": {"formula": "Zn3Mo2O9", "space_group": "P2_1/m", "lattice_lengths_A": [7.721, 7.091, 8.348], "face": "(10-2)", "cells_in_the_ending": 1, "outer_planes_before_relaxing": "O₃, Zn at 0.4 Å, MoO at 1.1 Å, MoO₅ at 1.7 Å (the cut goes through a plane of ZnO₆, and leaves it partly filled, with O₃)", "on_the_relaxed_bare_face": "each element's outermost atom lies at a depth of 0.0 Å for O, 0.4 Å for Zn and 0.8 Å for Mo", "hse06_gap_eV": 4.4, "r2scan_rvv10_gap_without_spin_orbit_coupling_eV": 3.17, "spin_orbit_coupling_included": true, "bare_ionisation_energy_eV": 7.97, "bare_electron_affinity_eV": 3.56}, "film": {"formula": "BaTe", "space_group": "Fm-3m", "lattice_lengths_A": [7.02, 7.02, 7.02], "face": "(100)", "cells_in_the_ending": 1, "outer_planes_before_relaxing": "BaTe, BaTe at 3.5 Å", "on_the_relaxed_bare_face": "each element's outermost atom lies at a depth of 0.0 Å for Te and 0.1 Å for Ba", "note": "The lattice lengths are the unstrained crystal's, and the bare levels the strained film's.", "hse06_gap_eV": 2.04, "r2scan_rvv10_gap_without_spin_orbit_coupling_eV": 1.92, "spin_orbit_coupling_included": true, "bare_ionisation_energy_eV": 4.54, "bare_electron_affinity_eV": 2.5}, "fit": "4 cells of BaTe(100) on 1 of Zn₃Mo₂O₉(10-2), with [001] along [010], in 97.7 Å² and 188 atoms; the film is strained by +1.0% and −1.8% in the plane and +0.4% along its normal", "values": {"valence_offset_eV": 2.42, "conduction_offset_eV": 0.06, "work_of_separation_J_per_m2": 0.56, "shortest_distance_across_A": 2.59, "interface_dipole_eV": -1.0, "alignment": "between types I and II, as the two conduction edges are nearly level"}, "standard_errors": {}, "definitions": {"valence_offset_eV": "The film's valence edge less the substrate's.", "conduction_offset_eV": "The film's conduction edge less the substrate's.", "work_of_separation_J_per_m2": "The energy to part the interface into two relaxed slabs, with the film still strained.", "shortest_distance_across_A": "The shortest distance between an atom of the substrate and one of the film.", "interface_dipole_eV": "How far joining raises the film's levels against the substrate's, from where a common vacuum level puts them."}, "search": ["the learned potential PET-MAD, with D3's dispersion, relaxed 32 placings, and has a work of separation of 0.61 J/m² for this one", "Zn₃Mo₂O₉ ends, before relaxing and in one cell of its face, in O₃, Zn at 0.4 Å, MoO at 1.1 Å, MoO₅ at 1.7 Å (the cut goes through a plane of ZnO₆, and leaves it partly filled, with O₃)", "BaTe ends, before relaxing and in one cell of its face, in BaTe, BaTe at 3.5 Å"], "other_endings": [], "bonding": "shortest distance across 2.59 Å (Te–Zn, the film's atom first); contacts within 1.17 times their covalent radii and 0.7 Å of both atoms' shortest: Te–Zn 2.0 per nm² at 2.59–2.64 Å, Ba–O 7.2 per nm² at 2.68–2.98 Å, Ba–Zn 1.0 per nm² at 3.27 Å, Te–Mo 1.0 per nm² at 3.39 Å", "structure": {"cell_A": [[7.091, 0.0, 0.0], [0.0, 13.782, 0.0], [0.0, 0.0, 53.76]], "symbols": "O O O Zn Mo O Mo O O O O O Zn Zn Zn Zn O O O O O Mo O Mo Zn O O O O O O Zn Mo O Mo O O O O O Zn Zn Zn Zn O O O O O Mo O Mo Zn O O O O O O Zn Mo O Mo O O O O O Zn Zn Zn Zn O O O O O Mo O Mo Zn O O O O O O Zn Mo O Mo O O O O O Zn Zn Zn Zn O O O O O Mo O Mo Zn O O O O O O Zn Mo O Mo O O O O O Zn Zn Zn Zn O O O O O Mo O Mo Zn O O O Ba Te Ba Te Ba Te Ba Te Ba Te Ba Te Ba Te Ba Te Ba Te Ba Te Ba Te Ba Te Ba Te Ba Te Ba Te Ba Te Ba Te Ba Te Ba Te Ba Te Ba Te Ba Te Ba Te Ba Te", "substrate_atoms": 140, "positions_from_the_learned_potential_A": [[1.78, 5.53, 6.86], [0.22, 9.21, 6.91], [3.32, 9.2, 6.91], [5.31, 9.26, 7.35], [1.77, 9.64, 7.71], [1.77, 11.38, 7.92], [1.77, 4.7, 8.33], [5.31, 10.93, 8.29], [5.32, 7.66, 8.43], [1.77, 0.93, 8.55], [0.22, 3.72, 8.43], [3.33, 3.72, 8.44], [5.32, 3.9, 8.9], [3.45, 1.57, 9.02], [0.09, 1.56, 9.02], [1.77, 12.88, 9.13], [6.75, 13.19, 9.34], [3.89, 13.2, 9.34], [5.32, 2.02, 9.36], [1.77, 8.94, 9.32], [1.77, 5.91, 9.6], [5.32, 12.17, 9.54], [5.32, 5.36, 10.12], [5.32, 7.13, 10.1], [1.77, 7.54, 10.67], [1.77, 11.95, 10.89], [6.75, 7.73, 10.95], [3.89, 7.73, 10.95], [0.32, 1.89, 11.11], [3.23, 1.89, 11.11], [5.31, 11.39, 11.12], [5.32, 2.0, 11.34], [1.77, 2.42, 11.99], [1.77, 4.17, 12.04], [1.77, 11.23, 12.49], [5.32, 3.55, 12.51], [5.32, 0.52, 12.57], [1.77, 7.42, 12.64], [0.34, 10.19, 12.71], [3.2, 10.19, 12.71], [5.32, 10.49, 12.85], [3.55, 8.04, 13.09], [0.0, 8.04, 13.09], [1.77, 5.6, 13.33], [6.75, 5.89, 13.47], [3.89, 5.89, 13.47], [5.32, 8.66, 13.54], [1.77, 1.79, 13.61], [1.77, 12.53, 13.67], [5.32, 4.86, 13.69], [5.32, 11.92, 14.17], [5.32, 13.68, 14.22], [1.77, 0.28, 14.85], [1.77, 4.67, 15.04], [6.75, 0.47, 15.1], [3.89, 0.47, 15.1], [0.34, 8.34, 15.23], [3.21, 8.34, 15.23], [5.32, 4.14, 15.3], [5.32, 8.53, 15.49], [1.77, 8.91, 16.12], [1.77, 10.67, 16.17], [1.77, 3.95, 16.64], [5.32, 10.06, 16.67], [5.32, 7.02, 16.73], [1.77, 0.15, 16.8], [0.34, 2.92, 16.86], [3.2, 2.92, 16.86], [5.32, 3.21, 17.0], [3.55, 0.77, 17.25], [0.0, 0.77, 17.25], [1.77, 12.11, 17.49], [6.75, 12.4, 17.63], [3.89, 12.4, 17.63], [5.32, 1.39, 17.7], [1.77, 8.29, 17.77], [1.77, 5.26, 17.82], [5.32, 11.36, 17.85], [5.32, 4.65, 18.33], [5.32, 6.41, 18.37], [1.77, 6.79, 19.01], [1.77, 11.18, 19.2], [6.75, 6.98, 19.26], [3.89, 6.98, 19.26], [0.34, 1.06, 19.39], [3.21, 1.06, 19.39], [5.32, 10.64, 19.45], [5.32, 1.26, 19.64], [1.77, 1.63, 20.28], [1.77, 3.4, 20.32], [1.77, 10.46, 20.8], [5.32, 2.79, 20.83], [5.32, 13.53, 20.88], [1.77, 6.66, 20.95], [0.34, 9.43, 21.02], [3.2, 9.43, 21.02], [5.32, 9.72, 21.16], [3.55, 7.27, 21.4], [0.0, 7.27, 21.4], [1.77, 4.83, 21.65], [6.75, 5.12, 21.79], [3.89, 5.12, 21.79], [5.32, 7.89, 21.85], [1.77, 1.02, 21.92], [1.78, 11.78, 21.97], [5.32, 4.09, 22.0], [5.38, 11.17, 22.43], [5.34, 12.91, 22.52], [1.84, 13.34, 23.19], [1.81, 4.14, 23.57], [6.79, 13.47, 23.46], [3.89, 13.36, 23.42], [0.22, 7.56, 23.75], [3.06, 7.67, 23.39], [5.34, 3.27, 23.55], [5.22, 7.79, 23.78], [1.73, 8.25, 24.36], [1.63, 10.02, 24.29], [1.85, 3.3, 25.11], [4.92, 9.54, 24.63], [4.94, 6.19, 24.83], [1.77, 13.21, 25.24], [0.42, 2.31, 25.29], [3.21, 2.14, 25.19], [5.43, 2.22, 25.18], [3.33, 0.35, 26.16], [6.86, 13.36, 25.46], [2.16, 11.39, 25.44], [6.56, 11.42, 25.99], [3.56, 10.92, 26.69], [5.34, 0.53, 26.17], [2.07, 7.78, 26.01], [1.99, 4.46, 26.49], [5.23, 10.23, 26.21], [5.26, 3.78, 26.34], [5.31, 5.53, 26.42], [1.75, 6.34, 27.24], [6.86, 6.2, 26.98], [4.07, 6.03, 27.58], [5.71, 8.82, 27.08], [2.47, 0.5, 46.82], [6.02, 0.5, 46.9], [6.02, 0.5, 43.41], [2.47, 0.5, 43.39], [2.47, 0.49, 39.89], [6.01, 0.49, 39.89], [6.01, 0.49, 36.37], [2.47, 0.49, 36.37], [2.48, 0.49, 32.8], [6.02, 0.5, 32.82], [6.01, 0.6, 28.86], [2.49, 0.49, 28.69], [2.47, 7.39, 46.82], [6.02, 7.39, 46.9], [6.02, 7.39, 43.41], [2.47, 7.39, 43.39], [2.47, 7.39, 39.89], [6.01, 7.39, 39.89], [6.01, 7.39, 36.37], [2.47, 7.39, 36.37], [2.39, 7.36, 32.93], [5.92, 7.41, 32.94], [5.77, 7.43, 29.37], [2.11, 7.4, 29.57], [6.02, 3.94, 46.82], [2.47, 3.94, 46.9], [2.47, 3.94, 43.41], [6.01, 3.94, 43.39], [6.01, 3.94, 39.89], [2.47, 3.94, 39.89], [2.47, 3.94, 36.37], [6.01, 3.94, 36.37], [6.08, 3.92, 32.88], [2.55, 3.91, 32.86], [2.76, 3.94, 29.23], [6.27, 3.91, 29.59], [6.02, 10.83, 46.82], [2.47, 10.84, 46.9], [2.47, 10.83, 43.41], [6.01, 10.84, 43.39], [6.01, 10.83, 39.89], [2.47, 10.83, 39.89], [2.47, 10.83, 36.37], [6.01, 10.83, 36.37], [6.0, 10.86, 32.84], [2.46, 10.84, 32.82], [2.48, 10.83, 29.24], [6.0, 11.03, 29.49]], "relaxed_positions_A": [[1.78, 5.53, 6.86], [0.22, 9.21, 6.91], [3.32, 9.2, 6.91], [5.31, 9.26, 7.35], [1.77, 9.64, 7.71], [1.77, 11.38, 7.92], [1.77, 4.7, 8.33], [5.31, 10.93, 8.29], [5.32, 7.66, 8.43], [1.77, 0.93, 8.55], [0.22, 3.72, 8.43], [3.33, 3.72, 8.44], [5.32, 3.9, 8.9], [3.45, 1.57, 9.02], [0.09, 1.56, 9.02], [1.77, 12.88, 9.13], [6.75, 13.19, 9.34], [3.89, 13.2, 9.34], [5.32, 2.02, 9.36], [1.77, 8.94, 9.32], [1.77, 5.91, 9.6], [5.32, 12.17, 9.54], [5.32, 5.36, 10.12], [5.32, 7.13, 10.1], [1.77, 7.54, 10.67], [1.77, 11.95, 10.89], [6.75, 7.73, 10.95], [3.89, 7.73, 10.95], [0.32, 1.89, 11.11], [3.23, 1.89, 11.11], [5.31, 11.39, 11.12], [5.32, 2.0, 11.34], [1.77, 2.42, 11.99], [1.77, 4.17, 12.04], [1.77, 11.23, 12.49], [5.32, 3.55, 12.51], [5.32, 0.52, 12.57], [1.77, 7.42, 12.64], [0.34, 10.19, 12.71], [3.2, 10.19, 12.71], [5.32, 10.49, 12.85], [3.55, 8.04, 13.09], [0.0, 8.04, 13.09], [1.77, 5.6, 13.33], [6.75, 5.89, 13.47], [3.89, 5.89, 13.47], [5.32, 8.66, 13.54], [1.77, 1.79, 13.61], [1.77, 12.53, 13.67], [5.32, 4.86, 13.69], [5.32, 11.92, 14.17], [5.32, 13.68, 14.22], [1.77, 0.28, 14.85], [1.77, 4.67, 15.04], [6.75, 0.47, 15.1], [3.89, 0.47, 15.1], [0.34, 8.34, 15.23], [3.21, 8.34, 15.23], [5.32, 4.14, 15.3], [5.32, 8.53, 15.49], [1.77, 8.91, 16.12], [1.77, 10.67, 16.17], [1.77, 3.95, 16.64], [5.32, 10.06, 16.67], [5.32, 7.02, 16.73], [1.77, 0.15, 16.8], [0.34, 2.92, 16.86], [3.2, 2.92, 16.86], [5.32, 3.21, 17.0], [3.55, 0.77, 17.25], [0.0, 0.77, 17.25], [1.77, 12.11, 17.49], [6.75, 12.4, 17.63], [3.89, 12.4, 17.63], [5.32, 1.39, 17.7], [1.77, 8.29, 17.77], [1.77, 5.26, 17.82], [5.32, 11.36, 17.85], [5.32, 4.65, 18.33], [5.32, 6.41, 18.37], [1.77, 6.79, 19.01], [1.77, 11.18, 19.2], [6.75, 6.98, 19.26], [3.89, 6.98, 19.26], [0.34, 1.06, 19.39], [3.21, 1.06, 19.39], [5.32, 10.64, 19.45], [5.32, 1.26, 19.64], [1.77, 1.63, 20.28], [1.77, 3.4, 20.32], [1.77, 10.46, 20.8], [5.32, 2.79, 20.83], [5.32, 13.53, 20.88], [1.77, 6.66, 20.95], [0.34, 9.43, 21.02], [3.2, 9.43, 21.02], [5.32, 9.72, 21.16], [3.55, 7.27, 21.4], [0.0, 7.27, 21.4], [1.77, 4.83, 21.65], [6.75, 5.12, 21.79], [3.89, 5.12, 21.79], [5.32, 7.89, 21.85], [1.77, 1.02, 21.92], [1.77, 11.79, 21.96], [5.32, 4.08, 22.0], [5.41, 11.16, 22.43], [5.34, 12.9, 22.52], [1.83, 13.34, 23.21], [1.81, 4.11, 23.53], [6.77, 13.48, 23.45], [3.88, 13.35, 23.41], [0.22, 7.57, 23.68], [3.06, 7.64, 23.36], [5.34, 3.27, 23.56], [5.22, 7.8, 23.79], [1.73, 8.25, 24.33], [1.66, 10.02, 24.26], [1.86, 3.29, 25.08], [4.86, 9.53, 24.64], [4.97, 6.18, 24.79], [1.76, 13.18, 25.21], [0.42, 2.31, 25.26], [3.21, 2.12, 25.15], [5.43, 2.21, 25.2], [3.33, 0.35, 26.16], [6.87, 13.34, 25.48], [2.14, 11.36, 25.48], [6.56, 11.39, 25.93], [3.56, 10.89, 26.69], [5.34, 0.51, 26.14], [2.04, 7.76, 25.97], [2.0, 4.45, 26.44], [5.23, 10.21, 26.22], [5.25, 3.77, 26.34], [5.32, 5.52, 26.4], [1.75, 6.34, 27.25], [6.86, 6.18, 26.95], [4.07, 6.05, 27.54], [5.76, 8.8, 27.05], [2.46, 0.52, 46.81], [6.01, 0.52, 46.9], [6.01, 0.52, 43.41], [2.46, 0.52, 43.39], [2.46, 0.52, 39.89], [6.01, 0.52, 39.89], [6.01, 0.52, 36.36], [2.46, 0.52, 36.36], [2.47, 0.52, 32.84], [6.02, 0.52, 32.75], [5.97, 0.65, 28.86], [2.44, 0.53, 28.64], [2.46, 7.41, 46.81], [6.01, 7.41, 46.9], [6.01, 7.41, 43.41], [2.46, 7.41, 43.39], [2.46, 7.41, 39.89], [6.01, 7.41, 39.89], [6.01, 7.41, 36.36], [2.46, 7.41, 36.36], [2.39, 7.39, 32.95], [5.92, 7.43, 32.9], [5.76, 7.43, 29.36], [2.11, 7.45, 29.57], [6.01, 3.96, 46.81], [2.46, 3.97, 46.9], [2.46, 3.96, 43.41], [6.01, 3.97, 43.39], [6.01, 3.96, 39.89], [2.46, 3.96, 39.89], [2.46, 3.96, 36.36], [6.01, 3.96, 36.36], [6.08, 3.95, 32.9], [2.54, 3.94, 32.82], [2.79, 3.98, 29.27], [6.3, 3.93, 29.57], [6.01, 10.86, 46.81], [2.46, 10.86, 46.9], [2.46, 10.86, 43.41], [6.01, 10.86, 43.39], [6.01, 10.85, 39.89], [2.46, 10.85, 39.89], [2.46, 10.85, 36.36], [6.01, 10.85, 36.36], [5.99, 10.88, 32.84], [2.45, 10.86, 32.79], [2.47, 10.87, 29.27], [5.97, 11.04, 29.42]], "largest_force_eV_per_A": 0.077}, "notes_on_the_results": {"warnings": ["Zn₃Mo₂O₉'s bare levels, and so the dipole, are those of its partly filled plane, and may be far from a real surface's. So may the line-up, where the crystals hardly bond.", "The joined cell has rearranged, moving an atom of O in Zn₃Mo₂O₉ by 1.4 Å, and another search could end elsewhere."]}, "run_times": ["structure search with the learned potential PET-MAD and D3 (188 atoms): 1,053 s on 16 vCPUs (AMD EPYC).", "r²SCAN+rVV10 potentials and edges of a bulk crystal in our DFT code, 2 runs (2 to 28 atoms): 9 s each on 16 vCPUs (AMD EPYC).", "HSE06 band edges of a bulk crystal in our DFT code (28 atoms): 12 s on 60 vCPUs (AMD EPYC).", "HSE06 band edges of a bulk crystal in our DFT code (2 atoms): 9 s on 16 vCPUs (AMD EPYC).", "r²SCAN+rVV10 relaxation of a slab in our DFT code, 3 runs (48 to 188 atoms): 33 to 704 s each on 16 vCPUs (AMD EPYC).", "r²SCAN+rVV10 single point of a slab in our DFT code, 3 runs (48 to 188 atoms): 19 to 357 s each on 16 vCPUs (AMD EPYC)."]}